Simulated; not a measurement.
{"formula": "BaCa2Ge3O9", "space_group": "P-1", "property": "elastic stiffness", "method": {"name": "r²SCAN, from the stresses under strains of about 1% with the atoms relaxed, at 0 K", "program": "dft", "known_error": "In our tests of r²SCAN on semiconductors and insulators without moments, the bulk modulus was typically 6% from the measured one (167 crystals), and the shear modulus 4%, mostly too high (57)."}, "notes": ["The constants are the independent ones, in Voigt's notation, with x along a and y in the plane of a and b.", "The first three moduli are a polycrystal's, as Hill's means of Reuss's and Voigt's bounds, and they give the sound speeds and the Debye temperature. The hydrostatic bulk modulus is a single crystal's, in the limit of zero pressure. The minimum conductivity is Cahill's estimate of what vibrations alone would carry in the same solid fully disordered, at high temperature, and isn't the crystal's.", "An elastically stable crystal can still have unstable vibrations.", "The remaining notes are on the crystal's structure and ground state.", "The gap in r²SCAN is typically 20 to 30% too narrow, by our tests."], "values": {"bulk_modulus_GPa": 79.6, "shear_modulus_GPa": 38.4, "young_modulus_GPa": 99.1, "poisson_ratio": 0.29, "elastically_stable": true, "elastic_constants_GPa": {"C11": 152, "C12": 51.2, "C13": 52.0, "C22": 124, "C23": 41.4, "C33": 158, "C44": 28.5, "C55": 33.5, "C66": 39.4, "C14": 2.8, "C15": 0.7, "C16": -0.4, "C24": -1.0, "C25": 3.0, "C26": 3.3, "C34": -4.8, "C35": -7.0, "C36": 3.4, "C45": -1.2, "C46": 1.6, "C56": 1.5}, "density_g_per_cm3": 4.48, "hydrostatic_bulk_modulus_GPa": 79.0, "bulk_modulus_bounds_GPa": [79.0, 80.3], "shear_modulus_bounds_GPa": [37.2, 39.5], "universal_anisotropy_index": 0.33, "bulk_over_shear_modulus": 2.08, "young_moduli_along_x_y_z_GPa": [121, 102, 131], "linear_compressibilities_along_x_y_z_per_TPa": [3.44, 5.38, 3.84], "longitudinal_sound_speed_km_per_s": 5.4, "transverse_sound_speed_km_per_s": 2.92, "mean_sound_speed_km_per_s": 3.26, "debye_temperature_K": 400, "minimum_lattice_thermal_conductivity_W_per_m_K": 1.1}, "structure": {"cell": {"a": 6.88, "b": 6.931, "c": 9.813, "alpha": 87.72, "beta": 69.62, "gamma": 78.17}, "sites": [["Ba", "2i", 0.1725, 0.4528, 0.1478], ["Ca", "2i", 0.2175, 0.9437, 0.8264], ["Ca", "2i", 0.2884, 0.2105, 0.4818], ["Ge", "2i", 0.2163, 0.736, 0.4865], ["Ge", "2i", 0.2977, 0.944, 0.1855], ["Ge", "2i", 0.3759, 0.4141, 0.7723], ["O", "2i", 0.0018, 0.6535, 0.599], ["O", "2i", 0.1223, 0.865, 0.3514], ["O", "2i", 0.1533, 0.0242, 0.0751], ["O", "2i", 0.208, 0.6139, 0.8775], ["O", "2i", 0.2344, 0.2644, 0.7273], ["O", "2i", 0.3386, 0.8766, 0.5592], ["O", "2i", 0.4082, 0.5266, 0.3786], ["O", "2i", 0.4196, 0.1157, 0.2275], ["O", "2i", 0.4823, 0.714, 0.1142]], "relaxed_in": "r²SCAN", "starting_structure": "a guess, made by putting other elements into another crystal's structure, and relaxing or resizing it with learned potentials"}, "ground_state": {"method": "r²SCAN", "program": "dft", "energy_above_hull_meV_per_atom": 0, "magnetic_order": "none"}, "run_times": {"this_property": ["r²SCAN relaxation in a fixed cell for the elastic constants, 13 runs (30 atoms, 60 k-points): from 24 s to 44 s (both of those: 6 steps) on 16 vCPUs (AMD EPYC), summing to 7.7 min."]}}